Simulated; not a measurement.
{"material": "P-31m InSiTe₃(0001) on Immm Sr₂PdO₃(001)", "family": "junctions of semiconductors and insulators", "design": {"substrate": "Sr2PdO3", "film": "InSiTe3", "fit": 1}, "method": "One abrupt interface between two stoichiometric slabs in vacuum, at 0 K, with the film strained to the substrate. Indices are on the axes of each space group's standard setting. Each crystal was relaxed beforehand in r²SCAN+rVV10 in VASP. The learned potential PET-MAD ranked its faces and endings, and with D3 chose the arrangement, and but for magnetic metals and some other magnets set the film's thinning and inner displacements and each slab's far face, which DFT holds as they are. r²SCAN+rVV10 in our DFT code (PAW, 480 eV, dipole correction) relaxed up to 6 Å on each side of the interface, and the same atoms of each slab alone, for up to three pairs of endings. The values are those of the pair with the highest work of separation less the cost of its two cuts, which is the potential's less what the bare slabs gain in DFT. Band edges are those of the unstrained bulk crystals in HSE06, plus any spin–orbit shift from r²SCAN in VASP, lined up by the atoms' potentials in each slab's middle, and followed to the interface along any field there.", "check_against_measurements": {"summary": "The valence offsets were compared with published measurements on 103 pairs, whatever face was measured, and the conduction offsets on 40, many of them derived from measured gaps. They were 0.91 and 0.93 eV off (root mean square). Half of the valence offsets were within 0.38 eV, but 19 missed by over 1 eV, and the worst by 3.9 eV. Sorted afterwards, those with a face that is said to be made neutral by a partly filled plane, or with a warning of a field, did no better than predicting no change, and those with a gap of over 6 eV were about 1.2 eV off. The work and the dipole are unchecked. About a fifth of the library was added after this comparison: most of its magnets, ordered alloys and semimetals, every crystal of over 24 atoms, and those with Pr, Nd or a noble gas.", "properties": {"valence offset": {"bar": "missed, with a mean error in a change of 0.92 eV, against a bar of 0.35 and 1.76 for predicting no change", "least_change_taken_as_resolved": "0.95 eV"}, "conduction offset": {"bar": "missed, with a mean error in a change of 0.70 eV, against a bar of 0.35 and 1.42 for predicting no change", "least_change_taken_as_resolved": "0.95 eV"}}}, "known_limit": "Our DFT code often warns that a k-mesh, which is shifted off Γ, lacks the crystal's symmetry. For 107 bulk crystals with that warning, the HSE06 gaps were within 0.1 eV of VASP's. Its effect on the slabs is untested.", "warnings": ["Nothing tests how far the two crystals would react in time, or whether this interface could be grown. Other faces, endings or oxygen contents can give very different values."], "caution": "Some of these results are doubtful; see the notes after them.", "substrate": {"formula": "Sr2PdO3", "space_group": "Immm", "lattice_lengths_A": [3.518, 3.992, 12.779], "face": "(001)", "cells_in_the_ending": 1, "outer_planes_before_relaxing": "SrO, PdO at 2.0 Å", "on_the_relaxed_bare_face": "each element's outermost atom lies at a depth of 0.0 Å for O, 0.2 Å for Sr and 2.0 Å for Pd", "hse06_gap_eV": 2.03, "r2scan_rvv10_gap_without_spin_orbit_coupling_eV": 0.57, "spin_orbit_coupling_included": true, "bare_ionisation_energy_eV": 3.9, "bare_electron_affinity_eV": 1.87}, "film": {"formula": "InSiTe3", "space_group": "P-31m", "lattice_lengths_A": [7.08, 7.08, 7.206], "face": "(0001)", "cells_in_the_ending": 1, "outer_planes_before_relaxing": "Te₃, Si at 0.7 Å, In₂ at 1.9 Å", "on_the_relaxed_bare_face": "each element's outermost atom lies at a depth of 0.0 Å for Te, 0.8 Å for Si and 1.9 Å for In", "note": "The lattice lengths are the unstrained crystal's, and the bare levels the strained film's.", "hse06_gap_eV": 0.87, "r2scan_rvv10_gap_without_spin_orbit_coupling_eV": 0.67, "spin_orbit_coupling_included": true, "bare_ionisation_energy_eV": 5.38, "bare_electron_affinity_eV": 4.51}, "fit": "2 cells of InSiTe₃(0001) on 6 of Sr₂PdO₃(001), with [11-20] along [100], in 84.3 Å² and 224 atoms; the film is strained by −0.6% and −2.3% in the plane and +1.4% along its normal", "values": {"valence_offset_eV": 0.21, "conduction_offset_eV": -0.95, "work_of_separation_J_per_m2": 0.42, "shortest_distance_across_A": 3.47, "interface_dipole_eV": 1.69, "alignment": "straddling (type I), with the lower conduction edge in InSiTe₃ and the higher valence edge in InSiTe₃"}, "standard_errors": {"valence_offset_eV": 0.2, "conduction_offset_eV": 0.2, "interface_dipole_eV": 0.2}, "definitions": {"valence_offset_eV": "The film's valence edge less the substrate's.", "conduction_offset_eV": "The film's conduction edge less the substrate's.", "work_of_separation_J_per_m2": "The energy to part the interface into two relaxed slabs, with the film still strained.", "shortest_distance_across_A": "The shortest distance between an atom of the substrate and one of the film.", "interface_dipole_eV": "How far joining raises the film's levels against the substrate's, from where a common vacuum level puts them.", "standard_errors": "Rough allowances for tied endings, a field in a slab, charge in r²SCAN's bands or a semimetal's gap on the k-mesh. They aren't statistical, and leave out the method's own error."}, "search": ["the learned potential PET-MAD, with D3's dispersion, relaxed 32 placings, and has a work of separation of 0.56 J/m² for this one", "Sr₂PdO₃ ends, before relaxing and in one cell of its face, in SrO, PdO at 2.0 Å", "InSiTe₃ ends, before relaxing and in one cell of its face, in Te₃, Si at 0.7 Å, In₂ at 1.9 Å"], "other_endings": [], "bonding": "shortest distance across 3.47 Å (Te–Sr, the film's atom first); contacts within 1.17 times their covalent radii and 0.7 Å of both atoms' shortest: Te–Sr 7.1 per nm² at 3.47–3.69 Å", "structure": {"cell_A": [[7.037, 0.0, 0.0], [0.0, 11.977, 0.0], [0.0, 0.0, 67.2]], "symbols": "O Sr Pd O Sr O O Sr Pd O Sr O O Sr Pd O Sr O O Sr Pd O Sr O O Sr Pd O Sr O O Sr Pd O Sr O O Sr Pd O Sr O O Sr Pd O Sr O O Sr Pd O Sr O O Sr Pd O Sr O O Sr Pd O Sr O O Sr Pd O Sr O O Sr Pd O Sr O O Sr Pd O Sr O O Sr Pd O Sr O O Sr Pd O Sr O O Sr Pd O Sr O O Sr Pd O Sr O O Sr Pd O Sr O O Sr Pd O Sr O O Sr Pd O Sr O O Sr Pd O Sr O O Sr Pd O Sr O O Sr Pd O Sr O Te Te Te Si In In Si Te Te Te Te Te Te Si In In Si Te Te Te Te Te Te Si In In Si Te Te Te Te Te Te Si In In Si Te Te Te Te Te Te Si In In Si Te Te Te Te Te Te Si In In Si Te Te Te Te Te Te Si In In Si Te Te Te Te Te Te Si In In Si Te Te Te", "substrate_atoms": 144, "positions_from_the_learned_potential_A": [[1.76, 2.0, 7.54], [3.52, 11.98, 7.68], [1.76, 1.99, 9.57], [1.75, 3.99, 9.49], [7.03, 3.99, 11.44], [1.76, 1.99, 11.62], [0.0, 3.99, 13.9], [1.76, 2.0, 14.07], [0.0, 3.99, 15.95], [0.0, 2.0, 15.95], [1.76, 2.0, 17.83], [0.0, 3.99, 18.0], [1.76, 2.0, 20.29], [3.52, 0.0, 20.46], [1.76, 2.0, 22.34], [1.76, 3.99, 22.34], [0.0, 3.99, 24.22], [1.76, 2.0, 24.39], [0.02, 11.97, 26.67], [1.83, 1.99, 26.86], [0.01, 0.0, 28.73], [0.21, 2.0, 28.76], [1.82, 2.0, 30.66], [3.54, 0.01, 30.74], [1.76, 5.99, 7.54], [3.52, 3.99, 7.68], [1.76, 5.99, 9.57], [1.75, 7.98, 9.49], [7.03, 7.98, 11.44], [1.76, 5.99, 11.62], [0.0, 7.98, 13.9], [1.76, 5.99, 14.07], [0.0, 7.98, 15.95], [0.0, 5.99, 15.95], [1.76, 5.99, 17.83], [0.0, 7.98, 18.0], [1.76, 5.99, 20.29], [3.52, 3.99, 20.46], [1.76, 5.99, 22.34], [1.76, 7.98, 22.34], [0.0, 7.98, 24.22], [1.76, 5.99, 24.39], [7.02, 4.0, 26.67], [1.66, 5.99, 26.85], [7.01, 4.0, 28.73], [6.74, 5.99, 28.79], [1.65, 5.99, 30.67], [3.5, 4.0, 30.73], [1.76, 9.98, 7.54], [3.52, 7.98, 7.68], [1.76, 9.98, 9.57], [1.75, 11.98, 9.49], [7.03, 11.98, 11.44], [1.76, 9.98, 11.62], [0.0, 11.98, 13.9], [1.76, 9.98, 14.07], [0.0, 11.98, 15.95], [0.0, 9.98, 15.95], [1.76, 9.98, 17.83], [0.0, 11.98, 18.0], [1.76, 9.98, 20.29], [3.52, 7.98, 20.46], [1.76, 9.98, 22.34], [1.76, 11.98, 22.34], [0.0, 11.98, 24.22], [1.76, 9.98, 24.39], [7.02, 7.99, 26.67], [1.81, 9.99, 26.87], [7.0, 7.98, 28.74], [0.19, 9.98, 28.79], [1.83, 9.98, 30.67], [3.49, 7.98, 30.73], [5.28, 2.0, 7.54], [7.03, 11.98, 7.68], [5.28, 1.99, 9.57], [5.27, 3.99, 9.49], [3.52, 3.99, 11.44], [5.28, 1.99, 11.62], [3.52, 3.99, 13.9], [5.28, 2.0, 14.07], [3.52, 3.99, 15.95], [3.52, 2.0, 15.95], [5.28, 2.0, 17.83], [3.52, 3.99, 18.0], [5.28, 2.0, 20.29], [7.04, 0.0, 20.46], [5.28, 2.0, 22.34], [5.28, 3.99, 22.34], [3.52, 3.99, 24.22], [5.28, 2.0, 24.39], [3.54, 11.98, 26.68], [5.35, 2.0, 26.86], [3.54, 0.0, 28.74], [3.74, 2.0, 28.79], [5.34, 2.01, 30.72], [0.02, 0.01, 30.73], [5.28, 5.99, 7.54], [7.03, 3.99, 7.68], [5.28, 5.99, 9.57], [5.27, 7.98, 9.49], [3.52, 7.98, 11.44], [5.28, 5.99, 11.62], [3.52, 7.98, 13.9], [5.28, 5.99, 14.07], [3.52, 7.98, 15.95], [3.52, 5.99, 15.95], [5.28, 5.99, 17.83], [3.52, 7.98, 18.0], [5.28, 5.99, 20.29], [7.04, 3.99, 20.46], [5.28, 5.99, 22.34], [5.28, 7.98, 22.34], [3.52, 7.98, 24.22], [5.28, 5.99, 24.39], [3.5, 3.99, 26.67], [5.18, 5.99, 26.86], [3.5, 4.0, 28.73], [3.24, 5.99, 28.76], [5.17, 6.0, 30.72], [7.01, 3.99, 30.73], [5.28, 9.98, 7.54], [7.03, 7.98, 7.68], [5.28, 9.98, 9.57], [5.27, 11.98, 9.49], [3.52, 11.98, 11.44], [5.28, 9.98, 11.62], [3.52, 11.98, 13.9], [5.28, 9.98, 14.07], [3.52, 11.98, 15.95], [3.52, 9.98, 15.95], [5.28, 9.98, 17.83], [3.52, 11.98, 18.0], [5.28, 9.98, 20.29], [7.04, 7.98, 20.46], [5.28, 9.98, 22.34], [5.28, 11.98, 22.34], [3.52, 11.98, 24.22], [5.28, 9.98, 24.39], [3.5, 8.0, 26.67], [5.33, 9.98, 26.87], [3.5, 7.98, 28.73], [3.72, 9.98, 28.81], [5.34, 9.99, 30.72], [7.0, 7.98, 30.74], [0.67, 8.53, 59.66], [4.18, 10.43, 59.66], [4.11, 6.49, 59.65], [2.98, 0.5, 58.9], [2.98, 8.5, 57.74], [6.5, 10.48, 57.75], [2.99, 0.5, 56.6], [1.78, 10.44, 55.83], [5.3, 8.53, 55.83], [1.85, 6.49, 55.84], [0.67, 8.54, 52.37], [4.18, 10.44, 52.38], [4.11, 6.49, 52.36], [2.98, 0.5, 51.6], [2.98, 8.5, 50.45], [6.5, 10.48, 50.45], [2.99, 0.5, 49.29], [1.78, 10.44, 48.52], [5.3, 8.53, 48.52], [1.85, 6.49, 48.53], [0.67, 8.54, 45.06], [4.18, 10.44, 45.07], [4.11, 6.49, 45.06], [2.98, 0.5, 44.3], [2.98, 8.5, 43.14], [6.5, 10.48, 43.14], [2.99, 0.5, 41.99], [1.78, 10.44, 41.22], [5.3, 8.53, 41.22], [1.85, 6.49, 41.23], [0.62, 8.51, 37.89], [4.15, 10.47, 37.89], [4.09, 6.5, 37.88], [2.94, 0.51, 37.07], [2.95, 8.51, 36.03], [6.46, 10.46, 36.02], [2.95, 0.5, 34.78], [1.73, 10.42, 34.09], [5.24, 8.55, 34.07], [1.81, 6.5, 34.08], [4.19, 2.54, 59.66], [0.66, 4.44, 59.66], [0.59, 0.5, 59.65], [6.5, 6.49, 58.9], [6.5, 2.51, 57.74], [2.98, 4.49, 57.75], [6.5, 6.49, 56.6], [5.3, 4.45, 55.83], [1.78, 2.55, 55.83], [5.37, 0.5, 55.84], [4.18, 2.55, 52.37], [0.66, 4.45, 52.38], [0.59, 0.5, 52.36], [6.49, 6.49, 51.6], [6.5, 2.51, 50.45], [2.98, 4.49, 50.45], [6.5, 6.49, 49.29], [5.3, 4.45, 48.52], [1.78, 2.55, 48.52], [5.37, 0.5, 48.53], [4.18, 2.55, 45.06], [0.66, 4.45, 45.07], [0.59, 0.5, 45.06], [6.49, 6.49, 44.3], [6.5, 2.51, 43.14], [2.98, 4.49, 43.14], [6.5, 6.49, 41.99], [5.3, 4.45, 41.22], [1.78, 2.55, 41.22], [5.37, 0.5, 41.23], [4.14, 2.54, 37.86], [0.61, 4.44, 37.85], [0.57, 0.5, 37.86], [6.45, 6.49, 37.08], [6.45, 2.48, 35.97], [2.95, 4.51, 36.0], [6.45, 6.49, 34.79], [5.23, 4.45, 34.02], [1.73, 2.56, 34.06], [5.32, 0.49, 34.02]], "relaxed_positions_A": [[1.76, 2.0, 7.54], [3.52, 11.98, 7.68], [1.76, 1.99, 9.57], [1.75, 3.99, 9.49], [7.03, 3.99, 11.44], [1.76, 1.99, 11.62], [0.0, 3.99, 13.9], [1.76, 2.0, 14.07], [0.0, 3.99, 15.95], [0.0, 2.0, 15.95], [1.76, 2.0, 17.83], [0.0, 3.99, 18.0], [1.76, 2.0, 20.29], [3.52, 0.0, 20.46], [1.76, 2.0, 22.34], [1.76, 3.99, 22.34], [0.0, 3.99, 24.22], [1.76, 2.0, 24.39], [0.01, 11.97, 26.67], [1.81, 2.0, 26.85], [0.0, -0.0, 28.73], [0.15, 2.0, 28.76], [1.82, 1.99, 30.62], [3.53, 0.0, 30.76], [1.76, 5.99, 7.54], [3.52, 3.99, 7.68], [1.76, 5.99, 9.57], [1.75, 7.98, 9.49], [7.03, 7.98, 11.44], [1.76, 5.99, 11.62], [0.0, 7.98, 13.9], [1.76, 5.99, 14.07], [0.0, 7.98, 15.95], [0.0, 5.99, 15.95], [1.76, 5.99, 17.83], [0.0, 7.98, 18.0], [1.76, 5.99, 20.29], [3.52, 3.99, 20.46], [1.76, 5.99, 22.34], [1.76, 7.98, 22.34], [0.0, 7.98, 24.22], [1.76, 5.99, 24.39], [7.02, 4.0, 26.66], [1.68, 5.99, 26.84], [7.02, 4.0, 28.73], [6.78, 5.99, 28.78], [1.66, 5.98, 30.63], [3.51, 3.99, 30.74], [1.76, 9.98, 7.54], [3.52, 7.98, 7.68], [1.76, 9.98, 9.57], [1.75, 11.98, 9.49], [7.03, 11.98, 11.44], [1.76, 9.98, 11.62], [0.0, 11.98, 13.9], [1.76, 9.98, 14.07], [0.0, 11.98, 15.95], [0.0, 9.98, 15.95], [1.76, 9.98, 17.83], [0.0, 11.98, 18.0], [1.76, 9.98, 20.29], [3.52, 7.98, 20.46], [1.76, 9.98, 22.34], [1.76, 11.98, 22.34], [0.0, 11.98, 24.22], [1.76, 9.98, 24.39], [7.03, 7.98, 26.67], [1.81, 9.98, 26.85], [7.02, 7.98, 28.73], [0.15, 9.98, 28.77], [1.82, 9.97, 30.63], [3.5, 7.98, 30.75], [5.28, 2.0, 7.54], [7.03, 11.98, 7.68], [5.28, 1.99, 9.57], [5.27, 3.99, 9.49], [3.52, 3.99, 11.44], [5.28, 1.99, 11.62], [3.52, 3.99, 13.9], [5.28, 2.0, 14.07], [3.52, 3.99, 15.95], [3.52, 2.0, 15.95], [5.28, 2.0, 17.83], [3.52, 3.99, 18.0], [5.28, 2.0, 20.29], [7.04, 0.0, 20.46], [5.28, 2.0, 22.34], [5.28, 3.99, 22.34], [3.52, 3.99, 24.22], [5.28, 2.0, 24.39], [3.53, 11.97, 26.67], [5.33, 2.0, 26.85], [3.53, -0.0, 28.73], [3.69, 2.0, 28.77], [5.34, 2.01, 30.66], [0.01, 0.0, 30.75], [5.28, 5.99, 7.54], [7.03, 3.99, 7.68], [5.28, 5.99, 9.57], [5.27, 7.98, 9.49], [3.52, 7.98, 11.44], [5.28, 5.99, 11.62], [3.52, 7.98, 13.9], [5.28, 5.99, 14.07], [3.52, 7.98, 15.95], [3.52, 5.99, 15.95], [5.28, 5.99, 17.83], [3.52, 7.98, 18.0], [5.28, 5.99, 20.29], [7.04, 3.99, 20.46], [5.28, 5.99, 22.34], [5.28, 7.98, 22.34], [3.52, 7.98, 24.22], [5.28, 5.99, 24.39], [3.51, 3.99, 26.66], [5.19, 5.99, 26.85], [3.5, 3.99, 28.73], [3.29, 5.99, 28.76], [5.18, 5.99, 30.66], [7.02, 3.99, 30.75], [5.28, 9.98, 7.54], [7.03, 7.98, 7.68], [5.28, 9.98, 9.57], [5.27, 11.98, 9.49], [3.52, 11.98, 11.44], [5.28, 9.98, 11.62], [3.52, 11.98, 13.9], [5.28, 9.98, 14.07], [3.52, 11.98, 15.95], [3.52, 9.98, 15.95], [5.28, 9.98, 17.83], [3.52, 11.98, 18.0], [5.28, 9.98, 20.29], [7.04, 7.98, 20.46], [5.28, 9.98, 22.34], [5.28, 11.98, 22.34], [3.52, 11.98, 24.22], [5.28, 9.98, 24.39], [3.51, 7.99, 26.66], [5.33, 9.98, 26.85], [3.51, 7.98, 28.73], [3.69, 9.98, 28.78], [5.34, 9.99, 30.67], [7.02, 7.98, 30.76], [0.68, 8.53, 59.75], [4.19, 10.43, 59.75], [4.12, 6.49, 59.74], [2.99, 0.5, 58.98], [2.99, 8.5, 57.83], [6.51, 10.48, 57.83], [2.99, 0.5, 56.69], [1.79, 10.44, 55.92], [5.31, 8.54, 55.92], [1.86, 6.49, 55.93], [0.67, 8.54, 52.46], [4.18, 10.44, 52.46], [4.12, 6.5, 52.45], [2.98, 0.51, 51.69], [2.99, 8.5, 50.53], [6.51, 10.48, 50.54], [2.99, 0.5, 49.38], [1.79, 10.44, 48.61], [5.31, 8.54, 48.61], [1.86, 6.49, 48.62], [0.67, 8.54, 45.15], [4.18, 10.44, 45.16], [4.12, 6.5, 45.14], [2.98, 0.51, 44.38], [2.99, 8.5, 43.23], [6.51, 10.48, 43.23], [2.99, 0.5, 42.07], [1.79, 10.44, 41.3], [5.31, 8.54, 41.3], [1.86, 6.49, 41.31], [0.62, 8.52, 37.9], [4.14, 10.47, 37.91], [4.08, 6.5, 37.9], [2.94, 0.51, 37.09], [2.96, 8.51, 36.02], [6.45, 10.47, 36.01], [2.95, 0.51, 34.78], [1.73, 10.44, 34.09], [5.24, 8.53, 34.06], [1.81, 6.52, 34.08], [4.19, 2.54, 59.75], [0.67, 4.44, 59.75], [0.6, 0.5, 59.74], [6.51, 6.49, 58.98], [6.51, 2.51, 57.83], [2.99, 4.49, 57.83], [6.51, 6.49, 56.69], [5.3, 4.45, 55.92], [1.79, 2.55, 55.92], [5.38, 0.5, 55.93], [4.19, 2.55, 52.46], [0.67, 4.45, 52.46], [0.6, 0.51, 52.45], [6.5, 6.5, 51.69], [6.51, 2.51, 50.53], [2.99, 4.49, 50.54], [6.51, 6.49, 49.38], [5.3, 4.45, 48.61], [1.79, 2.55, 48.61], [5.38, 0.5, 48.62], [4.19, 2.55, 45.15], [0.67, 4.45, 45.16], [0.6, 0.51, 45.14], [6.5, 6.5, 44.38], [6.51, 2.51, 43.23], [2.99, 4.49, 43.23], [6.51, 6.49, 42.07], [5.3, 4.45, 41.3], [1.79, 2.55, 41.3], [5.38, 0.5, 41.31], [4.14, 2.55, 37.86], [0.62, 4.43, 37.85], [0.56, 0.5, 37.88], [6.45, 6.48, 37.11], [6.44, 2.47, 35.96], [2.95, 4.52, 35.98], [6.46, 6.49, 34.8], [5.24, 4.46, 34.01], [1.73, 2.56, 34.05], [5.33, 0.49, 33.99]], "largest_force_eV_per_A": 0.019}, "notes_on_the_results": {"warnings": ["In r²SCAN's narrower gaps the two crystals' bands overlap, so charge that passes between them may make the offsets too small."]}, "run_times": ["structure search with the learned potential PET-MAD and D3 (224 atoms): 692 s on 16 vCPUs (AMD EPYC).", "r²SCAN+rVV10 potentials and edges of a bulk crystal in our DFT code, 2 runs (6 to 10 atoms): 5 s each on 16 vCPUs (AMD EPYC).", "HSE06 band edges of a bulk crystal in our DFT code, 2 runs (6 to 10 atoms): 12 to 15 s each on 16 vCPUs (AMD EPYC).", "r²SCAN+rVV10 relaxation of a slab in our DFT code, 3 runs (80 to 224 atoms): 110 to 1,831 s each on 16 vCPUs (AMD EPYC, Intel Xeon).", "r²SCAN+rVV10 single point of a slab in our DFT code, 3 runs (80 to 224 atoms): 81 to 1,302 s each on 16 vCPUs (Intel Xeon)."]}